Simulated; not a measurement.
{"formula": "Ra3MnN3", "space_group": "P6_3/m", "property": "Bader charges", "method": {"name": "r²SCAN+rVV10, with Bader's analysis of the density", "program": "our DFT code", "known_error": "In our tests on over 100 crystals, our DFT code's and VASP's mean charges of an element differed by 0.01 e in the median, and by about 0.3 e at most, in perchlorates, where our DFT code's match a calculation with all the electrons."}, "notes": ["A Bader charge is not an oxidation state: in a salt it's usually smaller, and in an alloy it also counts how the atoms share the space.", "Our own script averages the atoms' charges, and gives any maximum of the density on a bond between two like atoms of a non-metal or metalloid to those atoms.", "Electrons between the atoms, as in an electride, count as an atom's unless the density has a maximum there.", "The values leave out spin–orbit coupling.", "The remaining notes are on the crystal's structure and ground state.", "Rough estimates, from structures that learned potentials relaxed, put some other structures of this formula higher, and DFT didn't calculate them.", "Nearly all the compounds of Ra from which the hull is built are copies of like elements' compounds, so a missing competing phase is likelier than usual.", "r²SCAN+rVV10 can give a metal moments that are too large, or that the real one lacks, and can choose the wrong order."], "caution": "The crystal's structure or ground state is in some doubt; see the notes after the results.", "values": {"mean_charges_e": {"Ra": 1.23, "Mn": 0.96, "N": -1.52}, "mean_basin_volumes_Å3": {"Ra": 33.4, "Mn": 14.3, "N": 17.7}, "electrons_outside_the_atoms_per_formula_unit": 0.1}, "structure": {"cell": {"a": 8.346, "c": 5.633}, "sites": [["Ra", "6h", 0.3622, 0.0863, 0.25], ["Mn", "2c", "1/3", "2/3", 0.25], ["N", "6h", 0.1361, 0.6811, 0.25]], "relaxed_in": "r²SCAN+rVV10", "starting_structure": "a guess, made by putting other elements into another crystal's structure, with its cell estimated from like compounds, by learned potentials and a fit to DFT's volumes"}, "ground_state": {"method": "r²SCAN+rVV10", "program": "our DFT code", "energy_above_hull_meV_per_atom": 0, "magnetic_order": "antiferromagnetic"}, "notes_on_the_results": {"notes": ["The density has maxima away from the nuclei, whose 0.10 electrons per formula unit belong to no atom.", "The remaining notes are on the crystal's structure and ground state.", "One compound that might be among its lowest competing phases, Ra₈Mn₃N₉ (structure by analogy, space group P2_1/c, with 80 atoms in its primitive cell), went uncalculated, so the energy above the hull may be too low."]}, "run_times": {"this_property": ["Our DFT code, r²SCAN+rVV10 single point with Bader charges (14 atoms, 324 k-points, spin-polarised): 1.9 min on 16 vCPUs (Intel Xeon)."]}}